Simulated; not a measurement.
{"formula": "Rb2ZrW3O12", "space_group": "C2", "property": "band gap", "method": {"name": "HSE06, without phonons or spin–orbit coupling, but for the values that name the coupling", "program": "dft"}, "notes": ["HSE06's band edges were sought on its k-mesh, at points where the ground state's bands lie at or near their edges, and where its own levels pointed to a narrower gap. So a place that symmetry doesn't fix is usually taken from those bands, and is only rough.", "The change that spin–orbit coupling makes to the gap is from HSE06 made self-consistent with it.", "Coordinates of k are in the reciprocal axes of the conventional cell."], "structure": {"cell": {"a": 12.691, "b": 7.503, "c": 7.368, "beta": 124.94}, "sites": [["Rb", "4c", 0.1373, 0, 0.3896], ["Zr", "2a", 0, 0.5759, 0], ["W", "2b", 0, 0.5309, 0.5], ["W", "4c", 0.2483, 0.7835, 0.9817], ["O", "4c", 0.065, 0.5782, 0.332], ["O", "4c", 0.1221, 0.3755, 0.6902], ["O", "4c", 0.1264, 0.7431, 0.6917], ["O", "4c", 0.1333, 0.3816, 0.0619], ["O", "4c", 0.135, 0.7705, 0.0674], ["O", "4c", 0.187, 0.064, 0.9371]], "relaxed_in": "r²SCAN", "starting_structure": "a guess, made by putting other elements into another crystal's structure, and relaxing or resizing it with learned potentials"}, "values": {"band_gap_eV": 4.41, "gap_type": "indirect, but nearly direct", "valence_top_at": "near k = (1.03, 0, −0.43)", "conduction_bottom_at": "zone-boundary point k = (1, 0, 0)", "least_direct_gap_eV": 4.42, "least_direct_gap_at": "zone-boundary point k = (1, 0, 0)", "band_gap_with_spin_orbit_eV": 4.34, "gap_type_with_spin_orbit": "indirect", "least_direct_gap_with_spin_orbit_eV": 4.39}, "ground_state": {"method": "r²SCAN", "program": "dft", "energy_above_hull_meV_per_atom": 0, "band_gap_eV": 3.4, "band_gap_with_spin_orbit_eV": 3.32, "magnetic_order": "none"}, "notes_on_the_results": {"on_the_method": {"known_error": "In our tests on 35 oxides of early transition metals to which it gave over 4 eV, HSE06's gap was always wider than the measured one, mostly an edge of absorption, by 1.0 eV on average."}}, "run_times": {"this_property": ["HSE06 single point with band energies, 2 runs (18 atoms): 32 s (16 k-points, bands at 2 k-points) and 48 s (3×3×3 k-mesh, bands at 6 k-points) on 16 vCPUs (Intel Xeon).", "HSE06+SOC single point with band energies (18 atoms, 16 k-points, bands at 2 k-points): 3.1 min on 16 vCPUs (Intel Xeon).", "Together these used 72 vCPU-minutes."]}}